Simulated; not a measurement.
{"formula": "CaZr2F10", "space_group": "C2/c", "property": "elastic stiffness", "method": {"name": "r²SCAN, from the stresses under strains of about 1% with the atoms relaxed, at 0 K", "program": "dft", "known_error": "In our tests of r²SCAN on semiconductors and insulators without moments, the bulk modulus was typically 6% from the measured one (167 crystals), and the shear modulus 4%, mostly too high (57)."}, "notes": ["The constants are the independent ones, in Voigt's notation, with x along a and y in the plane of a and b.", "The first three moduli are a polycrystal's, as Hill's means of Reuss's and Voigt's bounds, and they give the sound speeds and the Debye temperature. The hydrostatic bulk modulus is a single crystal's, in the limit of zero pressure. The minimum conductivity is Cahill's estimate of what vibrations alone would carry in the same solid fully disordered, at high temperature, and isn't the crystal's.", "An elastically stable crystal can still have unstable vibrations.", "The remaining notes are on the crystal's structure and ground state.", "The gap of a halide in r²SCAN is typically 25 to 35% too narrow, by our tests."], "caution": "Some of these results are doubtful; see the notes after them.", "values": {"bulk_modulus_GPa": 49.7, "shear_modulus_GPa": 22.1, "young_modulus_GPa": 57.7, "poisson_ratio": 0.31, "elastically_stable": true, "elastic_constants_GPa": {"C11": 88.2, "C12": 25.9, "C13": 55.1, "C22": 61.4, "C23": 36.2, "C33": 84.5, "C44": 13.4, "C55": 63.5, "C66": 17.0, "C15": -6.7, "C25": 15.2, "C35": -11.9, "C46": -3.1}, "density_g_per_cm3": 3.67, "hydrostatic_bulk_modulus_GPa": 47.3, "bulk_modulus_bounds_GPa": [47.3, 52.1], "shear_modulus_bounds_GPa": [17.6, 26.6], "universal_anisotropy_index": 2.7, "bulk_over_shear_modulus": 2.25, "young_moduli_along_x_y_z_GPa": [52.2, 39.2, 39.2], "linear_compressibilities_along_x_y_z_per_TPa": [6.12, 13.1, 1.93], "longitudinal_sound_speed_km_per_s": 4.64, "transverse_sound_speed_km_per_s": 2.45, "mean_sound_speed_km_per_s": 2.74, "debye_temperature_K": 336, "minimum_lattice_thermal_conductivity_W_per_m_K": 0.9}, "structure": {"cell": {"a": 5.582, "b": 15.822, "c": 8.809, "beta": 106.37}, "sites": [["Ca", "4e", 0, 0.0709, 0.25], ["Zr", "8f", 0.1821, 0.3508, 0.0742], ["F", "4e", 0, 0.3245, 0.25], ["F", "4e", 0, 0.8101, 0.25], ["F", "8f", 0.1206, 0.2167, 0.0673], ["F", "8f", 0.1529, 0.3654, 0.5786], ["F", "8f", 0.1883, 0.0656, 0.0546], ["F", "8f", 0.2389, 0.4551, 0.2064]], "relaxed_in": "r²SCAN", "starting_structure": "a guess, made by putting other elements into another crystal's structure, and relaxing or resizing it with learned potentials"}, "ground_state": {"method": "r²SCAN", "program": "dft", "energy_above_hull_meV_per_atom": 36, "magnetic_order": "none"}, "notes_on_the_results": {"notes": ["The crystal is so anisotropic that its polycrystal's shear modulus, and what follows from that, is only a rough guide."]}, "run_times": {"this_property": ["r²SCAN relaxation in a fixed cell for the elastic constants, 9 runs (26 atoms, 48 k-points): from 13 s (3 steps) to 27 s (6 steps) on 16 vCPUs (AMD EPYC), summing to 3.2 min."]}}